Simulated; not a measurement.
{"formula": "Au2(Se6)(AsF6)2", "space_group": "P-1", "property": "Bader charges", "method": {"name": "r²SCAN+rVV10, with Bader's analysis of the density", "program": "our DFT code", "known_error": "In our tests on over 100 crystals, our DFT code's and VASP's mean charges of an element differed by 0.01 e in the median, and by about 0.3 e at most, in perchlorates, where our DFT code's match a calculation with all the electrons."}, "notes": ["Sites are numbered by element in the order of the structure's list, and are given only where an element's atoms differ by 0.05 e or more.", "A Bader charge is not an oxidation state: in a salt it's usually smaller, and in an alloy it also counts how the atoms share the space.", "Our own script averages the atoms' charges, and gives any maximum of the density on a bond between two like atoms of a non-metal or metalloid to those atoms.", "The values leave out spin–orbit coupling.", "The remaining notes are on the crystal's structure and ground state.", "In our tests on compounds of Rh, Ir, Pd, Pt or Au with oxygen or a halogen, the gap in r²SCAN+rVV10 was typically 30 to 50% narrower than HSE06's, which may itself be too wide."], "values": {"mean_charges_e": {"Au": 0.22, "As": 3.26, "Se": 0.25, "F": -0.7}, "charges_of_unlike_sites_e": {"Au1": 0.15, "Au2": 0.28, "Se1": 0.29, "Se2": 0.19, "Se3": 0.26}, "mean_basin_volumes_Å3": {"Au": 26.4, "As": 5.0, "Se": 23.2, "F": 14.0}}, "structure": {"cell": {"a": 5.499, "b": 8.812, "c": 9.092, "alpha": 58.27, "beta": 82.09, "gamma": 85.14}, "sites": [["Au", "1a", 0, 0, 0], ["Au", "1e", 0.5, 0.5, 0], ["As", "2i", 0.0201, 0.7002, 0.6093], ["Se", "2i", 0.341, 0.0258, 0.7795], ["Se", "2i", 0.3846, 0.2221, 0.0364], ["Se", "2i", 0.4569, 0.7402, 0.2351], ["F", "2i", 0.0501, 0.5155, 0.2163], ["F", "2i", 0.0924, 0.3474, 0.5314], ["F", "2i", 0.1015, 0.9087, 0.4309], ["F", "2i", 0.1228, 0.7496, 0.7527], ["F", "2i", 0.2718, 0.2235, 0.3564], ["F", "2i", 0.314, 0.6248, 0.5778]], "relaxed_in": "r²SCAN+rVV10", "starting_structure": "a guess, made by putting other elements into another crystal's structure, and relaxing or resizing it with learned potentials"}, "ground_state": {"method": "r²SCAN+rVV10", "program": "our DFT code", "energy_above_hull_meV_per_atom": 0, "magnetic_order": "none"}, "run_times": {"this_property": ["Our DFT code, r²SCAN+rVV10 single point with Bader charges (22 atoms, 112 k-points): 27 s on 16 vCPUs (AMD EPYC)."]}}